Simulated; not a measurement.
{"material": "Pnna BiNbO₄(010) on Pbam Bi₂Al₄O₉(010)", "family": "junctions of semiconductors and insulators", "design": {"substrate": "Bi2Al4O9", "film": "BiNbO4", "fit": 1}, "method": "One abrupt interface between two stoichiometric slabs in vacuum, at 0 K, with the film strained to the substrate. Indices are on the axes of each space group's standard setting. Each crystal was relaxed beforehand in r²SCAN+rVV10 in VASP. The learned potential PET-MAD ranked its faces and endings, and with D3 chose the arrangement, and but for magnetic metals and some other magnets set the film's thinning and inner displacements and each slab's far face, which DFT holds as they are. r²SCAN+rVV10 in our DFT code (PAW, 480 eV, dipole correction) relaxed up to 6 Å on each side of the interface, and the same atoms of each slab alone, for up to three pairs of endings. The values are those of the pair with the highest work of separation less the cost of its two cuts, which is the potential's less what the bare slabs gain in DFT. Band edges are those of the unstrained bulk crystals in HSE06, plus any spin–orbit shift, lined up by the atoms' potentials in each slab's middle, and followed to the interface along any field there. The spin–orbit shifts of Bi₂Al₄O₉ and BiNbO₄ are HSE06's own, on that build. They're how far the whole zone's edges move, against the mean potential, when the coupling is turned on.", "check_against_measurements": {"summary": "The valence offsets were compared with published measurements on 103 pairs, whatever face was measured, and the conduction offsets on 40, many of them derived from measured gaps. They were 0.91 and 0.93 eV off (root mean square). Half of the valence offsets were within 0.38 eV, but 19 missed by over 1 eV, and the worst by 3.9 eV. Sorted afterwards, those with a face that is said to be made neutral by a partly filled plane, or with a warning of a field, did no better than predicting no change, and those with a gap of over 6 eV were about 1.2 eV off. The work and the dipole are unchecked. About a fifth of the library was added after this comparison: most of its magnets, ordered alloys and semimetals, every crystal of over 24 atoms, and those with Pr, Nd or a noble gas.", "properties": {"valence offset": {"bar": "missed, with a mean error in a change of 0.92 eV, against a bar of 0.35 and 1.76 for predicting no change", "least_change_taken_as_resolved": "0.95 eV"}, "conduction offset": {"bar": "missed, with a mean error in a change of 0.70 eV, against a bar of 0.35 and 1.42 for predicting no change", "least_change_taken_as_resolved": "0.95 eV"}}}, "warnings": ["Only those faces of Bi₂Al₄O₉ that have small cells were tried, so it may have one of lower energy.", "Nothing tests how far the two crystals would react in time, or whether this interface could be grown. Other faces, endings or oxygen contents can give very different values."], "caution": "Some of these results are doubtful; see the notes after them.", "substrate": {"formula": "Bi2Al4O9", "space_group": "Pbam", "lattice_lengths_A": [7.695, 8.102, 5.677], "face": "(010)", "cells_in_the_ending": 1, "outer_planes_before_relaxing": "Bi, O₂ at 0.3 Å, Al at 1.4 Å, O₂ at 2.1 Å", "on_the_relaxed_bare_face": "each element's outermost atom lies at a depth of 0.0 Å for Bi, 0.3 Å for O and 1.5 Å for Al", "hse06_gap_eV": 3.81, "r2scan_rvv10_gap_without_spin_orbit_coupling_eV": 3.17, "spin_orbit_coupling_included": true, "bare_ionisation_energy_eV": 6.44, "bare_electron_affinity_eV": 2.63}, "film": {"formula": "BiNbO4", "space_group": "Pnna", "lattice_lengths_A": [5.681, 11.672, 4.98], "face": "(010)", "cells_in_the_ending": 1, "outer_planes_before_relaxing": "Bi, O₂ at 1.2 Å, O₂ at 2.2 Å, Nb₂ at 2.9 Å (the cut goes through a plane of Bi₂, and leaves it partly filled, with Bi)", "on_the_relaxed_bare_face": "each element's outermost atom lies at a depth of 0.0 Å for Bi, 0.4 Å for O and 2.1 Å for Nb", "note": "The lattice lengths are the unstrained crystal's, and the bare levels the strained film's.", "hse06_gap_eV": 4.03, "r2scan_rvv10_gap_without_spin_orbit_coupling_eV": 3.42, "spin_orbit_coupling_included": true, "bare_ionisation_energy_eV": 6.06, "bare_electron_affinity_eV": 2.04}, "fit": "3 cells of BiNbO₄(010) on 2 of Bi₂Al₄O₉(010), with [100] along [001], in 87.4 Å² and 294 atoms; the film is strained by +3.0% and −0.1% in the plane and −1.2% along its normal", "values": {"valence_offset_eV": -0.03, "conduction_offset_eV": 0.19, "work_of_separation_J_per_m2": 0.64, "shortest_distance_across_A": 2.17, "interface_dipole_eV": -0.4, "alignment": "between types I and II, as the two valence edges are nearly level"}, "standard_errors": {}, "definitions": {"valence_offset_eV": "The film's valence edge less the substrate's.", "conduction_offset_eV": "The film's conduction edge less the substrate's.", "work_of_separation_J_per_m2": "The energy to part the interface into two relaxed slabs, with the film still strained.", "shortest_distance_across_A": "The shortest distance between an atom of the substrate and one of the film.", "interface_dipole_eV": "How far joining raises the film's levels against the substrate's, from where a common vacuum level puts them."}, "search": ["the learned potential PET-MAD, with D3's dispersion, relaxed 32 placings, and has a work of separation of 0.64 J/m² for this one", "Bi₂Al₄O₉ ends, before relaxing and in one cell of its face, in Bi, O₂ at 0.3 Å, Al at 1.4 Å, O₂ at 2.1 Å", "BiNbO₄ ends, before relaxing and in one cell of its face, in Bi, O₂ at 1.2 Å, O₂ at 2.2 Å, Nb₂ at 2.9 Å (the cut goes through a plane of Bi₂, and leaves it partly filled, with Bi)"], "other_endings": [], "bonding": "shortest distance across 2.17 Å (Bi–O, the film's atom first); contacts within 1.17 times their covalent radii and 0.7 Å of both atoms' shortest: Bi–O 3.4 per nm² at 2.17–2.42 Å, O–Bi 3.4 per nm² at 2.21–2.44 Å", "structure": {"cell_A": [[5.677, 0.0, 0.0], [0.0, 15.391, 0.0], [0.0, 0.0, 60.48]], "symbols": "Bi O O Al O O Al Al O O O Al Bi O O O O Bi Al O O Al Al O O O Al Bi O O O O Bi Al O O Al Al O O O Al Bi O O O O Bi Al O O Al Al O O O Al Bi O O O O Bi Al O O Al Al O O O Al O O Bi Bi O O Al O O Al Al O O O Al Bi O O O O Bi Al O O Al Al O O O Al Bi O O O O Bi Al O O Al Al O O O Al Bi O O O O Bi Al O O Al Al O O O Al Bi O O O O Bi Al O O Al Al O O O Al O O Bi Bi O O O O Nb Nb O O O O Bi Bi O O O O Nb Nb O O O O Bi Bi O O O O Nb Nb O O O O Bi Bi O O O O Nb Nb O O O O Bi Bi O O O O Nb Nb O O O O Bi Bi O O O O Nb Nb O O O O Bi Bi O O O O Nb Nb O O O O Bi Bi O O O O Nb Nb O O O O Bi Bi O O O O Nb Nb O O O O Bi Bi O O O O Nb Nb O O O O Bi Bi O O O O Nb Nb O O O O Bi Bi O O O O Nb Nb O O O O Bi", "substrate_atoms": 150, "positions_from_the_learned_potential_A": [[5.57, 1.95, 7.82], [1.67, 2.85, 8.07], [4.44, 3.17, 9.0], [2.82, 2.62, 9.36], [2.89, 0.83, 9.64], [0.07, 0.73, 9.58], [4.26, 15.33, 10.52], [1.49, 15.32, 10.51], [2.35, 3.44, 10.83], [0.03, 6.53, 10.97], [2.86, 6.43, 10.89], [2.77, 4.88, 11.73], [0.13, 2.69, 11.71], [1.45, 0.92, 12.06], [4.27, 0.93, 12.06], [4.23, 4.78, 12.75], [1.39, 4.86, 12.85], [5.62, 6.42, 13.11], [2.87, 1.15, 13.14], [2.83, 2.78, 13.77], [0.0, 2.75, 13.9], [1.48, 3.85, 14.45], [4.2, 3.85, 14.45], [2.84, 0.0, 14.45], [0.0, 4.95, 15.01], [2.84, 4.91, 15.16], [2.84, 6.55, 15.77], [0.0, 1.28, 15.79], [1.42, 2.87, 16.12], [4.26, 2.87, 16.12], [4.26, 6.72, 16.84], [1.42, 6.72, 16.84], [0.0, 5.13, 17.17], [2.84, 2.7, 17.19], [2.84, 1.06, 17.8], [0.0, 1.1, 17.95], [4.2, 0.0, 18.51], [1.48, 0.0, 18.51], [2.84, 3.85, 18.51], [0.0, 6.59, 19.06], [2.84, 6.64, 19.21], [2.84, 4.99, 19.82], [0.0, 2.56, 19.84], [1.42, 0.97, 20.18], [4.26, 0.97, 20.18], [4.26, 4.82, 20.89], [1.42, 4.82, 20.89], [0.0, 6.41, 21.22], [2.84, 1.14, 21.24], [2.84, 2.79, 21.85], [0.0, 2.75, 22.0], [1.48, 3.85, 22.56], [4.2, 3.85, 22.56], [2.84, 0.0, 22.56], [5.68, 4.93, 23.15], [2.84, 4.9, 23.23], [2.84, 6.52, 23.83], [5.68, 1.3, 24.0], [1.43, 2.88, 24.28], [4.24, 2.88, 24.28], [4.24, 6.72, 24.91], [1.44, 6.72, 24.91], [0.0, 5.06, 25.3], [2.84, 2.75, 25.4], [2.81, 1.15, 26.21], [5.65, 1.11, 26.16], [4.22, 15.33, 26.56], [1.39, 15.31, 26.56], [2.86, 4.18, 26.39], [0.01, 6.84, 27.22], [2.82, 6.96, 27.35], [2.85, 5.24, 27.74], [4.22, 5.08, 28.85], [1.54, 4.95, 28.91], [0.14, 6.39, 29.43], [5.57, 9.65, 7.82], [1.67, 10.55, 8.07], [4.44, 10.87, 9.0], [2.82, 10.31, 9.36], [2.89, 8.52, 9.64], [0.07, 8.43, 9.58], [4.26, 7.64, 10.52], [1.49, 7.62, 10.51], [2.35, 11.14, 10.83], [0.03, 14.23, 10.97], [2.86, 14.13, 10.89], [2.77, 12.57, 11.73], [0.13, 10.38, 11.71], [1.45, 8.62, 12.06], [4.27, 8.63, 12.06], [4.23, 12.48, 12.75], [1.39, 12.55, 12.85], [5.62, 14.11, 13.11], [2.87, 8.85, 13.14], [2.83, 10.48, 13.77], [0.0, 10.44, 13.9], [1.48, 11.54, 14.45], [4.2, 11.54, 14.45], [2.84, 7.7, 14.45], [0.0, 12.64, 15.01], [2.84, 12.6, 15.16], [2.84, 14.25, 15.77], [0.0, 8.98, 15.79], [1.42, 10.57, 16.12], [4.26, 10.57, 16.12], [4.26, 14.42, 16.84], [1.42, 14.42, 16.84], [0.0, 12.83, 17.17], [2.84, 10.4, 17.19], [2.84, 8.75, 17.8], [0.0, 8.8, 17.95], [4.2, 7.7, 18.51], [1.48, 7.7, 18.51], [2.84, 11.54, 18.51], [0.0, 14.29, 19.06], [2.84, 14.33, 19.21], [2.84, 12.69, 19.82], [0.0, 10.26, 19.84], [1.42, 8.67, 20.18], [4.26, 8.67, 20.18], [4.26, 12.52, 20.89], [1.42, 12.52, 20.89], [0.0, 14.11, 21.22], [2.84, 8.84, 21.24], [2.84, 10.49, 21.85], [0.0, 10.44, 22.0], [1.48, 11.54, 22.56], [4.2, 11.54, 22.56], [2.84, 7.7, 22.56], [5.66, 12.64, 23.14], [2.84, 12.59, 23.25], [2.81, 14.23, 23.85], [0.05, 9.01, 23.84], [1.44, 10.58, 24.21], [4.28, 10.52, 24.15], [4.21, 14.43, 24.95], [1.42, 14.42, 24.96], [5.58, 12.78, 25.36], [2.89, 10.51, 25.23], [2.84, 8.94, 26.03], [5.68, 8.88, 26.01], [4.24, 7.75, 26.41], [1.44, 7.77, 26.41], [3.17, 11.91, 26.2], [5.63, 14.33, 27.27], [2.8, 14.43, 27.49], [2.87, 12.66, 27.72], [4.11, 12.1, 28.9], [1.53, 11.82, 28.53], [0.28, 12.68, 29.97], [0.41, 2.47, 52.66], [1.22, 5.84, 51.98], [4.22, 1.7, 52.13], [2.51, 3.55, 50.95], [5.55, 3.5, 50.9], [3.72, 2.32, 50.37], [1.0, 5.0, 50.26], [2.56, 6.14, 49.62], [5.34, 0.94, 49.62], [1.37, 4.07, 48.51], [4.2, 3.16, 48.62], [0.46, 2.47, 47.44], [3.28, 4.71, 47.45], [2.36, 3.14, 46.3], [5.19, 4.03, 46.3], [1.11, 1.03, 45.23], [3.95, 6.14, 45.21], [5.63, 4.88, 44.56], [2.79, 2.32, 44.55], [1.11, 3.58, 43.9], [3.95, 3.59, 43.88], [2.35, 1.46, 42.82], [5.2, 5.7, 42.81], [0.45, 2.14, 41.67], [3.3, 5.03, 41.67], [1.4, 5.72, 40.52], [4.23, 1.46, 40.53], [2.64, 3.59, 39.45], [5.47, 3.58, 39.47], [3.79, 2.29, 38.78], [0.95, 4.86, 38.79], [2.64, 6.14, 38.11], [5.48, 1.03, 38.13], [1.39, 4.03, 37.05], [4.24, 3.16, 37.06], [0.46, 2.47, 35.9], [3.28, 4.71, 35.91], [2.42, 3.01, 34.92], [5.3, 4.16, 34.87], [0.94, 1.17, 33.7], [3.93, 6.2, 33.64], [5.67, 4.9, 33.07], [2.74, 2.21, 33.12], [1.33, 3.75, 32.56], [4.06, 3.44, 32.69], [2.37, 1.5, 31.37], [5.1, 5.36, 31.3], [3.09, 4.5, 30.71], [0.41, 12.73, 52.66], [1.22, 0.71, 51.98], [4.22, 11.96, 52.13], [2.51, 13.81, 50.95], [5.55, 13.76, 50.9], [3.72, 12.58, 50.37], [1.0, 15.26, 50.26], [2.56, 1.01, 49.62], [5.34, 11.2, 49.62], [1.37, 14.33, 48.51], [4.2, 13.42, 48.62], [0.46, 12.73, 47.44], [3.28, 14.97, 47.45], [2.36, 13.4, 46.3], [5.19, 14.29, 46.3], [1.11, 11.29, 45.23], [3.95, 1.01, 45.21], [5.63, 15.14, 44.56], [2.79, 12.58, 44.55], [1.11, 13.84, 43.9], [3.95, 13.85, 43.88], [2.35, 11.72, 42.82], [5.2, 0.57, 42.81], [0.45, 12.4, 41.67], [3.3, 15.29, 41.67], [1.4, 0.59, 40.52], [4.23, 11.72, 40.53], [2.64, 13.85, 39.45], [5.47, 13.84, 39.47], [3.79, 12.55, 38.78], [0.95, 15.12, 38.79], [2.64, 1.01, 38.11], [5.48, 11.29, 38.13], [1.39, 14.29, 37.05], [4.24, 13.42, 37.06], [0.46, 12.73, 35.9], [3.28, 14.97, 35.91], [2.36, 13.36, 34.78], [5.21, 14.24, 34.72], [0.9, 11.44, 33.52], [3.81, 0.8, 33.74], [5.56, 15.2, 32.98], [2.59, 12.45, 33.07], [1.26, 14.1, 32.29], [3.89, 13.73, 32.35], [2.21, 11.84, 31.19], [4.99, 0.38, 31.25], [3.06, 15.02, 30.79], [0.41, 7.6, 52.66], [1.22, 10.97, 51.98], [4.22, 6.83, 52.13], [2.51, 8.68, 50.95], [5.55, 8.63, 50.9], [3.72, 7.45, 50.37], [1.0, 10.13, 50.26], [2.56, 11.27, 49.62], [5.34, 6.07, 49.62], [1.37, 9.2, 48.51], [4.2, 8.29, 48.62], [0.46, 7.6, 47.44], [3.28, 9.84, 47.45], [2.36, 8.27, 46.3], [5.19, 9.16, 46.3], [1.11, 6.16, 45.23], [3.95, 11.27, 45.21], [5.63, 10.01, 44.56], [2.79, 7.45, 44.55], [1.11, 8.71, 43.9], [3.95, 8.72, 43.88], [2.35, 6.59, 42.82], [5.2, 10.84, 42.81], [0.45, 7.27, 41.67], [3.3, 10.16, 41.67], [1.4, 10.85, 40.52], [4.23, 6.59, 40.53], [2.64, 8.72, 39.45], [5.47, 8.71, 39.47], [3.79, 7.42, 38.78], [0.95, 9.99, 38.79], [2.64, 11.28, 38.11], [5.48, 6.16, 38.13], [1.39, 9.16, 37.05], [4.24, 8.29, 37.06], [0.46, 7.6, 35.9], [3.28, 9.84, 35.91], [2.37, 8.31, 34.74], [5.23, 9.18, 34.7], [1.05, 6.35, 33.65], [3.78, 11.18, 33.6], [5.51, 9.92, 32.89], [2.75, 7.41, 32.91], [1.13, 8.84, 32.3], [3.91, 8.79, 32.25], [2.42, 6.47, 31.27], [5.14, 10.91, 31.03], [3.26, 10.48, 30.04]], "relaxed_positions_A": [[5.57, 1.95, 7.82], [1.67, 2.85, 8.07], [4.44, 3.17, 9.0], [2.82, 2.62, 9.36], [2.89, 0.83, 9.64], [0.07, 0.73, 9.58], [4.26, 15.33, 10.52], [1.49, 15.32, 10.51], [2.35, 3.44, 10.83], [0.03, 6.53, 10.97], [2.86, 6.43, 10.89], [2.77, 4.88, 11.73], [0.13, 2.69, 11.71], [1.45, 0.92, 12.06], [4.27, 0.93, 12.06], [4.23, 4.78, 12.75], [1.39, 4.86, 12.85], [5.62, 6.42, 13.11], [2.87, 1.15, 13.14], [2.83, 2.78, 13.77], [0.0, 2.75, 13.9], [1.48, 3.85, 14.45], [4.2, 3.85, 14.45], [2.84, 0.0, 14.45], [0.0, 4.95, 15.01], [2.84, 4.91, 15.16], [2.84, 6.55, 15.77], [0.0, 1.28, 15.79], [1.42, 2.87, 16.12], [4.26, 2.87, 16.12], [4.26, 6.72, 16.84], [1.42, 6.72, 16.84], [0.0, 5.13, 17.17], [2.84, 2.7, 17.19], [2.84, 1.06, 17.8], [0.0, 1.1, 17.95], [4.2, 0.0, 18.51], [1.48, 0.0, 18.51], [2.84, 3.85, 18.51], [0.0, 6.59, 19.06], [2.84, 6.64, 19.21], [2.84, 4.99, 19.82], [0.0, 2.56, 19.84], [1.42, 0.97, 20.18], [4.26, 0.97, 20.18], [4.26, 4.82, 20.89], [1.42, 4.82, 20.89], [0.0, 6.41, 21.22], [2.84, 1.14, 21.24], [2.84, 2.79, 21.85], [0.0, 2.75, 22.0], [1.48, 3.85, 22.56], [4.2, 3.85, 22.56], [2.84, 0.0, 22.56], [5.68, 4.94, 23.16], [2.84, 4.9, 23.24], [2.84, 6.53, 23.84], [5.67, 1.3, 24.01], [1.43, 2.88, 24.28], [4.24, 2.88, 24.28], [4.24, 6.73, 24.91], [1.44, 6.74, 24.91], [0.0, 5.08, 25.31], [2.83, 2.76, 25.4], [2.82, 1.16, 26.22], [5.66, 1.12, 26.17], [4.23, 15.34, 26.58], [1.39, 15.32, 26.58], [2.84, 4.2, 26.37], [0.01, 6.84, 27.21], [2.82, 6.98, 27.35], [2.84, 5.25, 27.74], [4.22, 5.08, 28.84], [1.53, 4.95, 28.9], [0.13, 6.38, 29.43], [5.57, 9.65, 7.82], [1.67, 10.55, 8.07], [4.44, 10.87, 9.0], [2.82, 10.31, 9.36], [2.89, 8.52, 9.64], [0.07, 8.43, 9.58], [4.26, 7.64, 10.52], [1.49, 7.62, 10.51], [2.35, 11.14, 10.83], [0.03, 14.23, 10.97], [2.86, 14.13, 10.89], [2.77, 12.57, 11.73], [0.13, 10.38, 11.71], [1.45, 8.62, 12.06], [4.27, 8.63, 12.06], [4.23, 12.48, 12.75], [1.39, 12.55, 12.85], [5.62, 14.11, 13.11], [2.87, 8.85, 13.14], [2.83, 10.48, 13.77], [0.0, 10.44, 13.9], [1.48, 11.54, 14.45], [4.2, 11.54, 14.45], [2.84, 7.7, 14.45], [0.0, 12.64, 15.01], [2.84, 12.6, 15.16], [2.84, 14.25, 15.77], [0.0, 8.98, 15.79], [1.42, 10.57, 16.12], [4.26, 10.57, 16.12], [4.26, 14.42, 16.84], [1.42, 14.42, 16.84], [0.0, 12.83, 17.17], [2.84, 10.4, 17.19], [2.84, 8.75, 17.8], [0.0, 8.8, 17.95], [4.2, 7.7, 18.51], [1.48, 7.7, 18.51], [2.84, 11.54, 18.51], [0.0, 14.29, 19.06], [2.84, 14.33, 19.21], [2.84, 12.69, 19.82], [0.0, 10.26, 19.84], [1.42, 8.67, 20.18], [4.26, 8.67, 20.18], [4.26, 12.52, 20.89], [1.42, 12.52, 20.89], [0.0, 14.11, 21.22], [2.84, 8.84, 21.24], [2.84, 10.49, 21.85], [0.0, 10.44, 22.0], [1.48, 11.54, 22.56], [4.2, 11.54, 22.56], [2.84, 7.7, 22.56], [5.66, 12.65, 23.15], [2.84, 12.6, 23.25], [2.81, 14.23, 23.86], [0.04, 9.01, 23.85], [1.44, 10.58, 24.21], [4.28, 10.52, 24.14], [4.21, 14.45, 24.95], [1.42, 14.43, 24.96], [5.59, 12.79, 25.36], [2.89, 10.52, 25.22], [2.84, 8.95, 26.03], [5.67, 8.9, 26.03], [4.24, 7.77, 26.42], [1.43, 7.78, 26.42], [3.17, 11.93, 26.19], [5.64, 14.33, 27.28], [2.81, 14.43, 27.49], [2.87, 12.65, 27.73], [4.12, 12.07, 28.89], [1.53, 11.79, 28.52], [0.28, 12.65, 29.96], [0.4, 2.46, 52.65], [1.21, 5.83, 51.97], [4.22, 1.69, 52.12], [2.5, 3.54, 50.94], [5.54, 3.49, 50.89], [3.71, 2.31, 50.37], [0.99, 4.99, 50.25], [2.55, 6.13, 49.61], [5.33, 0.93, 49.61], [1.36, 4.06, 48.5], [4.2, 3.15, 48.61], [0.46, 2.46, 47.43], [3.28, 4.7, 47.44], [2.35, 3.13, 46.3], [5.19, 4.02, 46.29], [1.1, 1.02, 45.23], [3.94, 6.13, 45.2], [5.63, 4.88, 44.55], [2.79, 2.31, 44.54], [1.1, 3.57, 43.89], [3.94, 3.59, 43.87], [2.34, 1.45, 42.81], [5.19, 5.7, 42.8], [0.44, 2.14, 41.66], [3.29, 5.02, 41.67], [1.39, 5.71, 40.51], [4.22, 1.45, 40.52], [2.63, 3.58, 39.44], [5.47, 3.57, 39.46], [3.78, 2.28, 38.77], [0.94, 4.85, 38.78], [2.63, 6.14, 38.1], [5.47, 1.02, 38.12], [1.38, 4.02, 37.04], [4.23, 3.15, 37.05], [0.46, 2.46, 35.89], [3.28, 4.7, 35.9], [2.42, 2.99, 34.92], [5.29, 4.16, 34.86], [0.97, 1.13, 33.69], [3.95, 6.23, 33.62], [5.66, 4.89, 33.06], [2.73, 2.2, 33.11], [1.31, 3.74, 32.54], [4.02, 3.48, 32.7], [2.4, 1.48, 31.36], [5.09, 5.36, 31.28], [3.08, 4.5, 30.7], [0.4, 12.72, 52.65], [1.21, 0.7, 51.97], [4.22, 11.95, 52.12], [2.5, 13.8, 50.94], [5.54, 13.76, 50.89], [3.71, 12.58, 50.37], [0.99, 15.25, 50.25], [2.55, 1.0, 49.61], [5.33, 11.19, 49.61], [1.36, 14.33, 48.5], [4.2, 13.41, 48.61], [0.46, 12.72, 47.43], [3.28, 14.96, 47.44], [2.35, 13.39, 46.3], [5.19, 14.28, 46.29], [1.1, 11.28, 45.23], [3.94, 1.0, 45.2], [5.63, 15.14, 44.55], [2.79, 12.57, 44.54], [1.1, 13.83, 43.89], [3.94, 13.85, 43.87], [2.34, 11.71, 42.81], [5.19, 0.57, 42.8], [0.44, 12.4, 41.66], [3.29, 15.28, 41.67], [1.39, 0.58, 40.51], [4.22, 11.71, 40.52], [2.63, 13.84, 39.44], [5.47, 13.83, 39.46], [3.78, 12.54, 38.77], [0.94, 15.11, 38.78], [2.63, 1.01, 38.1], [5.47, 11.28, 38.12], [1.38, 14.28, 37.04], [4.23, 13.41, 37.05], [0.46, 12.72, 35.89], [3.28, 14.96, 35.9], [2.36, 13.35, 34.78], [5.2, 14.22, 34.7], [0.91, 11.42, 33.5], [3.85, 0.82, 33.72], [5.56, 15.18, 32.97], [2.58, 12.44, 33.06], [1.26, 14.06, 32.27], [3.88, 13.75, 32.35], [2.23, 11.82, 31.17], [5.01, 0.35, 31.23], [3.07, 15.0, 30.77], [0.4, 7.59, 52.65], [1.21, 10.96, 51.97], [4.22, 6.82, 52.12], [2.5, 8.67, 50.94], [5.54, 8.62, 50.89], [3.71, 7.44, 50.37], [0.99, 10.12, 50.25], [2.55, 11.26, 49.61], [5.33, 6.06, 49.61], [1.36, 9.19, 48.5], [4.2, 8.28, 48.61], [0.46, 7.59, 47.43], [3.28, 9.83, 47.44], [2.35, 8.26, 46.3], [5.19, 9.15, 46.29], [1.1, 6.15, 45.23], [3.94, 11.26, 45.2], [5.63, 10.01, 44.55], [2.79, 7.44, 44.54], [1.1, 8.7, 43.89], [3.94, 8.72, 43.87], [2.34, 6.58, 42.81], [5.19, 10.83, 42.8], [0.44, 7.27, 41.66], [3.29, 10.15, 41.67], [1.39, 10.84, 40.51], [4.22, 6.58, 40.52], [2.63, 8.71, 39.44], [5.47, 8.7, 39.46], [3.78, 7.41, 38.77], [0.94, 9.98, 38.78], [2.63, 11.27, 38.1], [5.47, 6.15, 38.12], [1.38, 9.15, 37.04], [4.23, 8.28, 37.05], [0.46, 7.59, 35.89], [3.28, 9.83, 35.9], [2.36, 8.31, 34.73], [5.22, 9.17, 34.68], [1.07, 6.33, 33.64], [3.8, 11.19, 33.57], [5.49, 9.9, 32.88], [2.73, 7.42, 32.9], [1.11, 8.81, 32.29], [3.89, 8.81, 32.21], [2.42, 6.47, 31.24], [5.16, 10.88, 31.0], [3.27, 10.44, 30.04]], "largest_force_eV_per_A": 0.02}, "notes_on_the_results": {"warnings": ["BiNbO₄'s bare levels, and so the dipole, are those of its partly filled plane, and may be far from a real surface's. So may the line-up, where the crystals hardly bond.", "The joined cell has rearranged, moving an atom of Bi in Bi₂Al₄O₉ by 1.6 Å, and another search could end elsewhere.", "The comparison with measurements had no search of the whole zone, and took every spin–orbit shift from r²SCAN, so it doesn't test how the edges of Bi₂Al₄O₉ and BiNbO₄ are found here."]}, "run_times": ["structure search with the learned potential PET-MAD and D3 (294 atoms): 824 s on 16 vCPUs (Intel Xeon).", "r²SCAN+rVV10 potentials and edges of a bulk crystal in our DFT code, 2 runs (24 to 30 atoms): 6 to 7 s each on 16 vCPUs (AMD EPYC).", "HSE06 band edges of a bulk crystal in our DFT code, 2 runs (24 to 30 atoms): 8 to 16 s each on 60 vCPUs (AMD EPYC).", "r²SCAN+rVV10 relaxation of a slab in our DFT code (294 atoms): 791 s on 60 vCPUs (Intel Xeon).", "r²SCAN+rVV10 single point of a slab in our DFT code (294 atoms): 230 s on 60 vCPUs (Intel Xeon).", "r²SCAN+rVV10 relaxation of a slab in our DFT code, 2 runs (144 to 150 atoms): 192 to 256 s each on 16 vCPUs (AMD EPYC).", "r²SCAN+rVV10 single point of a slab in our DFT code, 2 runs (144 to 150 atoms): 112 to 128 s each on 16 vCPUs (Intel Xeon).", "HSE06 band edges of Bi₂Al₄O₉, at listed points and over the zone, in our DFT code (30 atoms): 19 s on 16 vCPUs (AMD EPYC).", "HSE06 band edges of Bi₂Al₄O₉ over the zone, without and with spin–orbit coupling, each started from r²SCAN, in our DFT code (30 atoms): 317 s on 16 vCPUs (Intel Xeon).", "HSE06 band edges of BiNbO₄, at listed points and over the zone, in our DFT code (24 atoms): 23 s on 16 vCPUs (Intel Xeon).", "HSE06 band edges of BiNbO₄ over the zone, without and with spin–orbit coupling, each started from r²SCAN, in our DFT code (24 atoms): 399 s on 16 vCPUs (Intel Xeon)."]}